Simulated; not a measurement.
{"series": "Adsorption of H2O on rutile TiO₂(110)", "what_changes": "how the surface is ended", "about": "These values are gathered from the members' own records, and the series may have further members that aren't given here. A pair of members is compared in the methods that have both. The methods disagree on it if two put it in opposite orders, each by more than any stated margin, and it's otherwise too close to tell if one is within that margin. Signs are counted likewise. A percentage is null where the mean size is within the margin. Agreement between methods doesn't show that they're right.", "quantities": [{"quantity": "adsorption energy, in eV", "methods_and_checks": ["Plane-wave PAW DFT, with one adsorbate in a periodic slab's cell. A learned potential proposed the poses, r²SCAN+rVV10 relaxed the best, and the other functionals took its lowest structure, which they relaxed again on metals and left as it was elsewhere, so another form may be lower in them. Each value is for the lowest structure found in which the adsorbate stays whole, counted from the clean slab and the free adsorbate, and is negative for binding. A member that reacted in every start, or in effect in its lowest structure, is missing. Reactions weren't searched for and no barrier was calculated, so a member with no remark on a lower product may be only metastable too. Members can also differ in their cell, as each one's coverage shows, and unlike surfaces in their slab's thickness and in how fully they're ended."], "members": [{"member": "bare rutile TiO₂(110)", "note": "0.9 per nm²; O bonded to the surface's Ti at 2.19 Å, hydrogen-bonded", "r²SCAN+rVV10": -1.13, "rev-vdW-DF2": -0.97, "RPBE-D3": -0.85, "HSE06-D3": -1.06, "ωB97M-V": -1.11}, {"member": "chlorinated rutile TiO₂(110), with 2.6 terminal Cl and 2.6 bridging Cl per nm²", "note": "0.9 per nm²; O bonded to the surface's Ti at 2.15 Å, hydrogen-bonded; its class is unchecked against measurements", "r²SCAN+rVV10": -1.34, "rev-vdW-DF2": -1.14, "RPBE-D3": -1.02, "HSE06-D3": -1.28, "ωB97M-V": -1.32}, {"member": "fluorinated rutile TiO₂(110), with 5.2 terminal F and 5.2 bridging F per nm²", "note": "0.9 per nm²; O bonded to the surface's Ti at 2.19 Å, hydrogen-bonded; counted from a metastable form of the clean slab; its class is unchecked against measurements", "r²SCAN+rVV10": -0.57, "rev-vdW-DF2": -0.4, "RPBE-D3": -0.23, "HSE06-D3": -0.43, "ωB97M-V": -0.48}], "agreement": {"margin": 0.05, "all methods": {"on_each_member's_sign": {"agree": 3, "disagree": 0}, "on_each_pair's_order": {"agree": 3, "disagree": 0}}, "rev-vdW-DF2 against r²SCAN+rVV10": {"on_each_member's_sign": {"agree": 3, "disagree": 0}, "on_each_pair's_order": {"agree": 3, "disagree": 0}, "mean_difference": 0.177, "mean_absolute_difference_as_percent_of_the_mean_size": 17.4, "mean_absolute_difference_in_changes_between_members_as_percent_of_their_mean_size": 5.2}, "RPBE-D3 against r²SCAN+rVV10": {"on_each_member's_sign": {"agree": 3, "disagree": 0}, "on_each_pair's_order": {"agree": 3, "disagree": 0}, "mean_difference": 0.313, "mean_absolute_difference_as_percent_of_the_mean_size": 30.9, "mean_absolute_difference_in_changes_between_members_as_percent_of_their_mean_size": 7.8}, "HSE06-D3 against r²SCAN+rVV10": {"on_each_member's_sign": {"agree": 3, "disagree": 0}, "on_each_pair's_order": {"agree": 3, "disagree": 0}, "mean_difference": 0.09, "mean_absolute_difference_as_percent_of_the_mean_size": 8.9, "mean_absolute_difference_in_changes_between_members_as_percent_of_their_mean_size": 10.4}, "ωB97M-V against r²SCAN+rVV10": {"on_each_member's_sign": {"agree": 3, "disagree": 0}, "on_each_pair's_order": {"agree": 3, "disagree": 0}, "mean_difference": 0.0433, "mean_absolute_difference_as_percent_of_the_mean_size": 4.3, "mean_absolute_difference_in_changes_between_members_as_percent_of_their_mean_size": 9.1}}}]}